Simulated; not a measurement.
{"subject": "a clean grain boundary", "material": "RuAl (CsCl type)", "boundary": "Σ51 (551)[1-10] symmetric tilt boundary", "method": "Plane-wave PAW DFT in our DFT code, at 0 K, without vibrations or spin–orbit coupling. The cell is a periodic bicrystal of 120 atoms, with two equivalent boundaries about 13 Å apart. r²SCAN relaxed its atoms (to 0.01 eV/Å, from a shaken start in place of the program's test for saddles) and its third vector, with the other two held at r²SCAN's bulk lattice. The boundary's energy is the bicrystal's excess over the perfect crystal, on the same k-points in the plane. The work of separation is the energy to part one boundary into two faces in the same repeat, so it has no plastic work and no larger reconstruction. The faces are as the cut leaves them, and may keep part of the boundary. r²SCAN relaxed the faces on a coarser mesh, and their energy is on the bicrystal's. The values in PBEsol and RPBE are single points on r²SCAN's structures, scaled evenly to each method's own bulk volume. The bicrystal's mesh has 56 k-points, a Gaussian smearing of 0.15 eV is extrapolated to none, and the smooth cutoff's middle is 450 eV in r²SCAN, 450 eV in PBEsol and 450 eV in RPBE. The search for lower electronic states was on for these energies.", "search": "Potentials only proposed the structures. 715 trials, many with annealing, varied the grains' slide and the boundary's number of atoms, in repeats of up to 2 coincidence cells, at the crystal's own composition. Most ran on the learned potential NEP89, and the learned potential PET-MAD ranked the best. The first two searches, which were independent, ended on the same energy. r²SCAN relaxed 5 candidates, and this is the lowest that ended soundly, or the simplest within 0.003 J/m² plus 0.7% of it. The cut is the weakest that the potential found among 111 flat and wavy ones, with the two weakest compared in r²SCAN.", "lab_check": "Our energies of conducting compounds' boundaries have no lab check, as we found no usable measurement.", "our_tests": "These are of samples from all our crystals. Of 62 boundaries searched again, about three times as long and from other seeds, 4 fell by 3 to 5% in energy and no other by over 1%. In 30, grains 1.7 times as thick changed the energy by 1.3% on average (at most 6.5%), and the excess volume by 0.03 Å (10% of its mean). Relaxing 13 again, with no symmetry and the program's own tolerances and test for saddles, left 12 within 0.5%, while one grain of the other transformed. On six, VASP's r²SCAN was within 3% of our DFT code's in the work of separation, and in the energy within 4%, or 0.003 J/m² for a twin of 0.02.", "doubts": ["Its work of separation is an upper bound, as a larger repeat or a further search may find a weaker cut.", "Some of these results are doubtful; see the notes after them."], "geometry": {"relation": "The upper grain is the lower one turned by 180° about the boundary's normal.", "disorientation_deg": 16.1, "lower_grain's_directions": {"x": "[1-10]", "y": "[1 1 -10]"}, "r²SCAN_lattice_constants_A": [2.983, 2.983, 2.983], "in_series": ["symmetric tilt about [1-10], at 163.9° (the tilt angle, which is 0° on (001))"]}, "boundary_energy_J_m2": {"r²SCAN": 1.677, "PBEsol": 1.659, "RPBE": 1.482}, "work_of_separation_J_m2": {"r²SCAN": 3.59, "PBEsol": 3.88, "RPBE": 3.04}, "agreement": "The methods agree on the sign of the boundary's energy, and span 12% of r²SCAN's value. The methods agree on the sign of the work of separation, and span 23% of r²SCAN's value.", "r²SCAN_form": {"about": "A bond joins unlike atoms within 3.23 Å, so any between like atoms go uncounted. An atom is disturbed if its nearest shells, of twelve or more atoms, lie, as a root mean square, over a tenth of the shortest bond from their places in either grain. A hole's radius is the distance from its middle to the nearest nucleus. Counts are for one boundary.", "excess_volume_A3_per_A2": 0.28, "repeat_in_coincidence_cells": 1, "repeat's_area_A2": 63.5, "the_boundary's_plane_is": "a mirror", "disturbed_atoms_per_nm2": 29.9, "net_bonds_missing_per_nm2": 9.4, "bonds_cut_in_separation_per_nm2": 25.2, "shortest_distances_A": {"bicrystal": {"Al–Al": 2.7, "Al–Ru": 2.37, "Ru–Ru": 2.29}, "bulk": {"Al–Al": 2.98, "Al–Ru": 2.58, "Ru–Ru": 2.98}}, "roomiest_hole's_radius_A": {"bicrystal": 2.2, "bulk": 1.67}}, "r²SCAN_sites": {"about": "The 12 most disturbed of the boundary's unlike sites, and then the bulk's.", "columns": ["element", "height_over_the_boundary_A", "in_each_repeat", "bonds", "shortest_bond_A", "mean_bond_A", "voronoi_volume_A3", "bader_charge_e"], "rows": [["Ru", 1.15, 2, 6, 2.5, 2.67, 14.2, -1.32], ["Al", 1.35, 2, 6, 2.45, 2.52, 14.6, 1.81], ["Al", 0.0, 1, 6, 2.37, 2.44, 12.9, 2.1], ["Al", 0.0, 1, 10, 2.55, 2.85, 16.6, 1.68], ["Ru", 1.52, 2, 7, 2.41, 2.54, 14.1, -2.19], ["Ru", 0.0, 1, 8, 2.49, 2.52, 12.6, -2.57], ["Ru", 0.0, 1, 8, 2.55, 2.72, 15.3, -1.67], ["Al", 1.82, 2, 7, 2.5, 2.58, 14.0, 2.09], ["Al", 0.0, 1, 8, 2.58, 2.64, 14.1, 2.0], ["Ru", 0.0, 1, 8, 2.57, 2.6, 13.5, -2.1], ["Al", 0.0, 1, 8, 2.54, 2.57, 13.1, 2.13], ["Al", 2.68, 2, 8, 2.5, 2.61, 13.9, 2.02], ["Ru", "bulk", null, 8, 2.58, 2.58, 13.3, -2.12], ["Al", "bulk", null, 8, 2.58, 2.58, 13.3, 2.12]]}, "r²SCAN_other_forms": [{"repeat_in_coincidence_cells": 1, "boundary_energy_J_m2": 1.67, "excess_volume_A3_per_A2": 0.3}, {"repeat_in_coincidence_cells": 2, "boundary_energy_J_m2": 1.679, "excess_volume_A3_per_A2": 0.28}], "r²SCAN_structure": {"about": "The relaxed bicrystal, in Cartesian Å. One boundary lies at z = 12.81, and the other at about 0.", "cell": [[4.219, 0.0, 0.0], [2.109, 15.064, 0.0], [0.0, 0.0, 25.625]], "atoms": ["Al 4.22 9.79 0.00", "Al 4.22 12.79 0.00", "Al 2.11 0.70 0.00", "Al 2.11 3.57 0.00", "Ru 2.11 11.22 0.00", "Ru 2.11 14.28 0.00", "Ru 4.22 2.15 0.00", "Ru 2.11 8.20 1.15", "Al 4.22 6.70 1.35", "Ru 2.11 5.43 1.52", "Al 4.22 3.88 1.82", "Ru 2.11 2.35 2.04", "Al 4.22 0.83 2.11", "Ru 4.22 14.43 2.15", "Al 2.11 12.96 2.20", "Ru 4.22 11.49 2.30", "Al 2.11 10.18 2.68", "Ru 4.22 8.63 2.87", "Al 2.11 7.04 3.47", "Ru 4.22 5.60 3.62", "Al 2.11 4.15 3.83", "Ru 4.22 2.64 4.03", "Al 2.11 1.13 4.19", "Ru 2.11 14.73 4.30", "Al 4.22 13.26 4.40", "Ru 2.11 11.84 4.57", "Al 4.22 10.38 4.76", "Ru 2.11 8.90 5.07", "Al 4.22 7.40 5.36", "Ru 2.11 5.88 5.70", "Al 4.22 4.40 5.91", "Ru 2.11 2.94 6.12", "Al 4.22 1.47 6.26", "Ru 2.11 0.00 6.41", "Al 2.11 13.60 6.56", "Ru 4.22 12.12 6.70", "Al 2.11 10.67 6.90", "Ru 4.22 9.18 7.11", "Al 2.11 7.66 7.45", "Ru 4.22 6.16 7.74", "Al 2.11 4.69 8.05", "Ru 4.22 3.23 8.24", "Al 2.11 1.81 8.42", "Ru 4.22 0.34 8.51", "Al 4.22 13.94 8.62", "Ru 2.11 12.43 8.79", "Al 4.22 10.92 8.98", "Ru 2.11 9.46 9.19", "Al 4.22 8.02 9.35", "Ru 2.11 6.43 9.95", "Al 4.22 4.89 10.13", "Ru 2.11 3.57 10.51", "Al 4.22 2.11 10.61", "Ru 2.11 0.64 10.66", "Al 2.11 14.23 10.70", "Ru 4.22 12.71 10.77", "Al 2.11 11.19 10.99", "Ru 4.22 9.64 11.29", "Al 2.11 8.36 11.46", "Ru 4.22 6.86 11.67", "Al 2.11 5.28 12.81", "Al 2.11 2.27 12.81", "Al 4.22 14.36 12.81", "Al 4.22 11.50 12.81", "Ru 4.22 3.84 12.81", "Ru 4.22 0.78 12.81", "Ru 2.11 12.91 12.81", "Ru 4.22 6.86 13.96", "Al 2.11 8.36 14.16", "Ru 4.22 9.64 14.34", "Al 2.11 11.19 14.63", "Ru 4.22 12.71 14.85", "Al 2.11 14.23 14.92", "Ru 2.11 0.64 14.97", "Al 4.22 2.11 15.01", "Ru 2.11 3.57 15.11", "Al 4.22 4.89 15.49", "Ru 2.11 6.43 15.68", "Al 4.22 8.02 16.28", "Ru 2.11 9.46 16.44", "Al 4.22 10.92 16.65", "Ru 2.11 12.43 16.84", "Al 4.22 13.94 17.00", "Ru 4.22 0.34 17.11", "Al 2.11 1.81 17.21", "Ru 4.22 3.23 17.38", "Al 2.11 4.69 17.58", "Ru 4.22 6.16 17.88", "Al 2.11 7.66 18.18", "Ru 4.22 9.18 18.51", "Al 2.11 10.67 18.72", "Ru 4.22 12.12 18.93", "Al 2.11 13.60 19.07", "Ru 2.11 0.00 19.22", "Al 4.22 1.47 19.37", "Ru 2.11 2.94 19.51", "Al 4.22 4.40 19.72", "Ru 2.11 5.88 19.92", "Al 4.22 7.40 20.26", "Ru 2.11 8.90 20.56", "Al 4.22 10.38 20.86", "Ru 2.11 11.84 21.05", "Al 4.22 13.26 21.23", "Ru 2.11 14.73 21.32", "Al 2.11 1.13 21.44", "Ru 4.22 2.64 21.60", "Al 2.11 4.15 21.79", "Ru 4.22 5.60 22.00", "Al 2.11 7.04 22.16", "Ru 4.22 8.63 22.76", "Al 2.11 10.18 22.95", "Ru 4.22 11.49 23.33", "Al 2.11 12.96 23.43", "Ru 4.22 14.43 23.47", "Al 4.22 0.83 23.52", "Ru 2.11 2.35 23.59", "Al 4.22 3.88 23.81", "Ru 2.11 5.43 24.10", "Al 4.22 6.70 24.27", "Ru 2.11 8.20 24.48"]}, "notes_on_the_results": {"doubts": ["With all its atoms free, the cleaved cell's thin grains or its second boundary changed, and r²SCAN's work of separation was 3.54 J/m². So the half of it around that boundary was held, which can leave the work a few per cent high.", "On the final mesh the cleaved cell has a force of 0.5 eV/Å left, counting its held atoms.", "The grains are distorted even in their middles (an atom's neighbours lie up to 0.14 Å from their places), so the two boundaries interact. ", "Its other forms may differ from it only in their grains' thickness.", "In r²SCAN, PBEsol and RPBE the cleaved cell is spin-polarised."]}, "run_times": ["search for the boundary's low forms, on the learned potential NEP89 (in LAMMPS) and the learned potential PET-MAD, 2 runs: 531 to 1,299 s each on 16 vCPUs (AMD EPYC, Intel Xeon).", "r²SCAN relaxation of the bulk, in our DFT code (2 atoms): 21 s on 16 vCPUs (AMD EPYC).", "r²SCAN relaxation of one form of the boundary, with single points of it and of the perfect crystal, in our DFT code, 4 runs (120 atoms): 257 to 736 s each on 16 vCPUs (AMD EPYC, Intel Xeon).", "r²SCAN relaxation of one form of the boundary, with single points of it and of the perfect crystal, in our DFT code (244 atoms): 403 s on 32 vCPUs (AMD EPYC).", "r²SCAN single points of the bicrystal and the perfect crystal, in our DFT code, 3 runs (120 to 244 atoms): 1,194 to 2,658 s each on 32 vCPUs (AMD EPYC, Intel Xeon).", "search for the weakest cut, on the learned potential PET-MAD, 2 runs (120 atoms): 128 to 143 s each on 16 vCPUs (AMD EPYC).", "r²SCAN relaxation and single point of the cleaved cell, in our DFT code, 4 runs (120 atoms): 2,323 to 6,622 s each on 32 vCPUs (AMD EPYC).", "PBEsol relaxation of the bulk, in our DFT code (2 atoms): 11 s on 16 vCPUs (AMD EPYC).", "PBEsol single points of the bicrystal and the perfect crystal, in our DFT code (120 atoms): 428 s on 16 vCPUs (AMD EPYC).", "PBEsol single point of the cleaved cell, in our DFT code (120 atoms): 575 s on 32 vCPUs (AMD EPYC).", "RPBE relaxation of the bulk, in our DFT code (2 atoms): 16 s on 16 vCPUs (AMD EPYC).", "RPBE single points of the bicrystal and the perfect crystal, in our DFT code (120 atoms): 283 s on 16 vCPUs (AMD EPYC).", "RPBE single point of the cleaved cell, in our DFT code (120 atoms): 317 s on 32 vCPUs (AMD EPYC)."]}